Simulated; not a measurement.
{"property": "segregation of a dopant, solute or vacancy to a planar fault", "host": "W", "host_structure": "bcc", "fault": "top of the slip by 1/2[1 1 -1] on (1 1 2)", "guest": "Y on a site of W", "series": ["Guests on sites of W at the top of the slip by 1/2[1 1 -1] on (1 1 2) in bcc W"], "definition": "A segregation energy is that of the cell with the guest at a site, less that with it at the reference, 11.1 Å from the fault's middle. A negative one means that the fault binds the guest. The crystal has slipped by 0.43 of the vector, where its energy is highest, so a negative one lowers the barrier to slip.", "method": "r²SCAN, with plane waves and PAW, in a fixed periodic cell of 102 sites, in which the faults lie 22 Å apart and the guest 9.0 Å from its images. The learned potential PET-MAD, which knows no charge, relaxed 15 starts, with the guest or its neighbours pushed off each site. r²SCAN relaxed every atom, from each ideal site, keeping each start's symmetry, with each atomic plane's centre held sideways. The plane waves faded out smoothly about a cutoff of 330 eV, with Gaussian smearing of 0.2 eV, and energies are taken to zero width. It was relaxed on 4×4×1 k-points, and its energy is on 7×7×2. The DFT code's search for lower electronic states ran on each final structure, on the coarser mesh, and included magnetic ones. PBEsol and RPBE repeated the main sites as single points on r²SCAN's structures, at 330 and 330 eV. The structures were scaled by 0.995 for PBEsol and 1.009 for RPBE, which brings the pure host to that functional's own volume. There is no spin–orbit coupling, and no vibration or temperature. Neighbours are listed out to 3.35 Å, or to 1.22 times the nearest one's distance if that is more.", "known_errors": "These segregation energies haven't been checked against measurements. Wider or longer cells, or denser k-meshes, moved the energies of ten substitutional solutes in nonmagnetic elemental metals by 0.005 eV (5%) on average, and at most by 0.02. Larger cells weren't tried in compounds. A search with three times the starts and no symmetry changed one of 13 cases drawn at random, none of them an interstitial, by over 0.01 eV. That was Ni in TiN, by 0.06, which can leave its site in several directions. A metal's expansion is an estimate, corrected by the finer mesh's stress and a guessed stiffness, and can differ by 0.05 Å from its relaxed structure's.", "segregation_energy_on_the_site_nearest_the_fault's_middle_eV": {"r2SCAN": -1.072, "PBEsol": -0.866, "RPBE": -0.893}, "agreement": "The methods agree on the sign. They span 0.206, or 22% of their mean size.", "sites": [{"height_ang": -0.75, "segregation_energy_eV": {"r2SCAN": -1.072, "PBEsol": -0.866, "RPBE": -0.893}, "r2SCAN": {"without_the_guest": {"neighbours_ang": "2 W at 2.713, 5 W at 2.743, 1 W at 2.869, 3 W at 3.168", "bader_charge_e": -0.03}, "neighbours_ang": "2 W at 2.806, 1 W at 2.866, 2 W at 2.882, 1 W at 2.901, 2 W at 2.977, 2 W at 3.236, 1 W at 3.277, 1 W at 3.382", "move_off_the_site_ang": 0.13, "bader_charge_e": 1.33, "segregation_on_the_coarser_mesh_eV": -1.129}}, {"height_ang": -2.04, "segregation_energy_eV": {"r2SCAN": -0.317, "PBEsol": -0.212, "RPBE": -0.236}, "r2SCAN": {"without_the_guest": {"neighbours_ang": "1 W at 2.736, 4 W at 2.743, 2 W at 2.747, 1 W at 2.869, 1 W at 3.162, 4 W at 3.169", "bader_charge_e": 0.03}, "neighbours_ang": "1 W at 2.818, 4 W at 2.851, 1 W at 2.864, 1 W at 2.872, 1 W at 2.891, 2 W at 3.163, 3 W at 3.240, 1 W at 3.431", "move_off_the_site_ang": 0.1, "bader_charge_e": 1.31, "segregation_on_the_coarser_mesh_eV": -0.369}}, {"height_ang": -3.34, "segregation_energy_eV": {"r2SCAN": 0.059}, "r2SCAN": {"without_the_guest": {"neighbours_ang": "1 W at 2.732, 2 W at 2.738, 5 W at 2.745, 1 W at 3.158, 2 W at 3.163, 3 W at 3.170", "bader_charge_e": 0.01}, "neighbours_ang": "3 W at 2.811, 2 W at 2.814, 3 W at 2.821, 3 W at 3.194, 1 W at 3.197, 2 W at 3.204", "move_off_the_site_ang": 0.02, "bader_charge_e": 1.27, "segregation_on_the_coarser_mesh_eV": 0.009}}, {"height_ang": -9.8, "segregation_energy_eV": {"r2SCAN": -0.012}, "r2SCAN": {"without_the_guest": {"neighbours_ang": "8 W at 2.744, 6 W at 3.169", "bader_charge_e": 0.0}, "neighbours_ang": "2 W at 2.810, 6 W at 2.818, 4 W at 3.194, 2 W at 3.201", "move_off_the_site_ang": 0.0, "bader_charge_e": 1.28, "segregation_on_the_coarser_mesh_eV": -0.021}}, {"height_ang": -11.09, "role": "the reference", "stands_at_eV": 0.0, "r2SCAN": {"without_the_guest": {"neighbours_ang": "8 W at 2.744, 6 W at 3.169", "bader_charge_e": 0.0}, "neighbours_ang": "2 W at 2.810, 6 W at 2.817, 4 W at 3.194, 2 W at 3.202", "move_off_the_site_ang": 0.0, "bader_charge_e": 1.28}}], "relaxation_volume_at_the_reference_from_the_cell's_pressure_r2SCAN_ang3": 6.8, "clean_fault_r2SCAN": {"energy_mJ_per_m2": 2019, "expansion_along_the_normal_ang": 0.19, "volume_for_each_site_ang3": 16.05}, "perfect_crystal_r2SCAN": {"space_group": "Im-3m (229)", "unstrained_cell_to_which_the_indices_refer": {"a_ang": 3.169, "b_ang": 3.169, "c_ang": 3.169, "alpha": 90.0, "beta": 90.0, "gamma": 90.0}, "bulk_modulus_at_fixed_shape_and_sites_GPa": 319}, "structures_r2SCAN": {"about": "The atoms are those nearest the guest, in Å from it, with z along the fault's normal.", "cell_ang": [[0.0, -8.963, 0.0], [8.233, 4.482, 0.0], [0.65, -2.241, 22.181]], "at_a_height_of_-0.75_ang": ["Y 0.000 0.000 0.000", "W -0.272 2.386 1.450", "W -0.268 -2.390 1.450", "W 0.658 -0.001 2.790", "W -0.930 2.301 -1.464", "W -0.930 -2.302 -1.465", "W 0.932 -0.001 -2.747", "W -2.972 -0.002 -0.144", "W 2.974 0.000 -0.144", "W 1.856 -2.225 -1.438", "W 1.859 2.224 -1.441", "W -1.834 0.000 -2.716", "W -2.068 -0.001 2.676", "W 2.473 -2.254 1.379", "W 2.473 2.256 1.377", "W -2.967 -2.242 1.378", "W -2.975 2.241 1.378", "W 3.391 0.000 2.656", "W 0.027 4.480 -0.182", "W -3.643 2.235 -1.439", "W -3.645 -2.235 -1.441", "W 3.692 -0.002 -2.742", "W 0.008 -2.240 -4.021", "W 0.009 2.240 -4.021", "W -1.178 2.253 4.000", "W -1.178 -2.253 4.001", "W 1.584 2.245 3.997", "W 1.584 -2.246 3.997"], "at_the_reference": ["Y 0.000 0.000 0.000", "W 2.810 0.000 0.003", "W -2.810 0.000 -0.003", "W 0.928 0.000 -2.660", "W -0.928 0.000 2.660", "W 0.936 2.301 1.330", "W -0.936 -2.301 -1.330", "W 0.936 -2.301 1.330", "W -0.936 2.301 -1.330", "W 1.848 -2.253 -1.309", "W -1.848 2.253 1.309", "W 1.848 2.253 -1.308", "W -1.848 -2.253 1.308", "W 1.845 0.000 2.617", "W -1.845 0.000 -2.617", "W 0.000 4.482 0.000", "W 3.656 -2.240 1.310", "W -3.656 2.240 -1.310", "W 3.656 2.241 1.310", "W -3.656 -2.241 -1.310", "W -3.663 0.000 2.601", "W 3.663 0.000 -2.601", "W -0.002 -2.250 -3.900", "W 0.002 2.250 3.900", "W -0.001 2.250 -3.901", "W 0.001 -2.250 3.901"]}, "run_times": ["r²SCAN relaxation of the perfect crystal, in the DFT code (1 atoms): 11 s on 8 vCPUs (AMD EPYC).", "r²SCAN single points of the perfect crystal, in the DFT code (17 atoms): 306 s on 8 vCPUs (AMD EPYC).", "r²SCAN relaxations and single points along a slip, in the DFT code, 2 runs (17 atoms): 165 to 1,400 s each on 16 vCPUs (AMD EPYC).", "a search of a guest's sites and forms on the learned potential PET-MAD (102 atoms): 27 s on 16 vCPUs (AMD EPYC).", "r²SCAN runs of the wide cell without a guest, in the DFT code, 2 runs (102 atoms): 181 to 457 s each on 16 vCPUs (AMD EPYC, AMD EPYC 9755).", "r²SCAN relaxation and single point of a guest at one site, in the DFT code, 5 runs (102 atoms): 1,384 to 2,455 s each on 16 vCPUs (AMD EPYC 9755, Intel Xeon 6975P-C).", "PBEsol search for the perfect crystal's volume, in the DFT code (1 atoms): 5 s on 8 vCPUs (AMD EPYC).", "PBEsol single points on r²SCAN's structures, in the DFT code, 3 runs (102 atoms): 647 to 1,558 s each on 16 vCPUs (Intel Xeon, Intel Xeon Platinum 8488C).", "RPBE search for the perfect crystal's volume, in the DFT code (1 atoms): 5 s on 8 vCPUs (AMD EPYC).", "RPBE single points on r²SCAN's structures, in the DFT code, 3 runs (102 atoms): 831 to 2,572 s each on 16 vCPUs (Intel Xeon)."]}